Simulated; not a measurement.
{"material": "amorphous Ge₃₆Si₉Se₅₅", "family": "chalcogenide glasses", "design": {"Ge": 36, "As": 0, "Sb": 0, "Si": 9, "Ga": 0, "chalcogens": {"Se": 100}}, "nominal_atomic_percent": {"Ge": 36, "Si": 9, "Se": 55.0}, "method": "One small cell of this glass, which a learned potential quenched from the melt. r²SCAN-D3 in the DFT code relaxed the atoms without spin, in a cell whose volume the potential had set, and HSE06 was run on the result. A gap lies between a cell's highest filled and lowest empty levels at Γ. The gap without tail states leaves about four orbitals per hundred atoms out of each band. The formation energy is from the elements' crystals, with no correction. The quench is many orders of magnitude faster than any real melt's, and the glass has no hydrogen or pores, so a deposited film may be denser or lighter. This composition may crystallise or unmix when it is really melted. In tests r²SCAN-D3 lowered the potential's resting cells by 20 to 75 meV/atom, so the potential's structures are approximate.", "check_against_measurements": "None of these values has been checked against measurements.", "atoms_in_the_cell": {"Ge": 29, "Se": 44, "Si": 7}, "shows_crystalline_order": false, "formation_energy_ev_per_atom": -0.206, "r2scan_gap_ev": 1.252, "r2scan_gap_without_tail_states_ev": 1.813, "hse06_gap_ev": 1.605, "hse06_gap_without_tail_states_ev": 2.23, "relaxation": {"converged": true, "steps": 28, "energy_change_ev": -4.92, "largest_force_left_ev_per_angstrom": 0.055}, "structure_from_the_learned_potential": {"cubic_cell_side_angstrom": 13.082, "positions_angstrom": {"Ge": [[11.074, 3.947, 1.719], [2.019, 8.894, 0.472], [3.339, 9.623, 7.446], [9.991, 2.94, 11.412], [1.899, 3.142, 6.136], [4.511, 9.508, 3.076], [6.558, 5.331, 5.98], [5.359, 1.648, 12.391], [2.045, 7.926, 10.41], [10.413, 9.154, 2.503], [0.682, 2.784, 12.259], [8.075, 10.464, 9.213], [2.874, 1.169, 9.596], [9.308, 8.052, 0.515], [1.708, 12.565, 6.588], [5.574, 8.766, 10.165], [12.937, 11.719, 1.966], [10.47, 9.355, 6.123], [10.221, 5.866, 6.765], [4.714, 1.284, 4.548], [10.096, 6.529, 11.826], [7.172, 11.791, 0.715], [2.499, 6.504, 3.288], [7.734, 11.347, 4.254], [10.948, 7.438, 9.655], [12.545, 8.129, 3.485], [5.487, 6.656, 1.276], [12.593, 2.002, 8.947], [8.224, 1.044, 10.331]], "Se": [[6.541, 12.606, 11.481], [12.75, 7.925, 0.168], [4.522, 4.612, 7.28], [8.094, 5.115, 11.528], [3.379, 10.044, 9.955], [12.578, 9.277, 9.749], [6.03, 0.827, 1.754], [9.286, 8.345, 8.035], [5.6, 7.426, 3.52], [12.973, 1.239, 1.806], [9.197, 5.622, 2.183], [9.907, 12.309, 9.519], [0.84, 12.888, 8.95], [3.087, 6.512, 0.759], [2.074, 7.376, 7.851], [5.581, 8.295, 7.579], [6.921, 2.994, 5.034], [11.717, 4.718, 12.421], [0.262, 11.47, 12.546], [3.476, 1.299, 6.945], [4.745, 10.642, 0.854], [4.416, 6.493, 10.52], [0.176, 1.287, 5.428], [1.518, 3.31, 9.785], [6.887, 8.206, 0.099], [3.081, 0.634, 12.79], [6.615, 1.513, 8.555], [9.818, 9.964, 12.02], [8.83, 8.879, 4.395], [8.153, 4.742, 7.976], [2.912, 3.072, 3.723], [5.319, 10.917, 4.764], [0.078, 5.867, 3.08], [5.899, 4.29, 1.309], [11.775, 5.493, 8.584], [11.973, 1.291, 11.324], [9.167, 2.357, 0.642], [2.712, 12.506, 3.361], [12.476, 8.132, 5.902], [9.929, 1.683, 6.625], [7.639, 11.576, 6.873], [11.323, 11.57, 6.189], [10.469, 11.508, 2.183], [1.989, 9.095, 3.147]], "Si": [[12.081, 9.678, 11.978], [7.901, 2.63, 7.066], [4.06, 12.755, 1.482], [4.188, 6.598, 8.247], [9.623, 12.596, 7.261], [8.055, 4.39, 0.638], [1.396, 1.344, 3.473]]}}, "structure_relaxed_by_dft": {"cubic_cell_side_angstrom": 13.082, "positions_angstrom": {"Ge": [[10.756, 3.844, 2.139], [1.724, 9.176, 1.297], [2.719, 9.254, 7.616], [10.224, 3.282, 11.538], [2.505, 3.383, 5.966], [4.284, 9.791, 3.056], [7.048, 5.045, 4.986], [4.859, 1.656, 11.276], [2.166, 6.861, 10.161], [10.466, 9.062, 2.719], [1.185, 2.656, 12.737], [8.281, 10.098, 10.235], [3.348, 1.375, 9.127], [8.842, 8.204, 0.95], [1.804, 12.698, 6.393], [5.385, 8.462, 10.1], [0.033, 11.651, 1.548], [9.923, 9.612, 6.774], [11.101, 5.206, 6.697], [5.076, 0.594, 4.17], [10.105, 6.614, 12.517], [6.985, 12.129, 0.439], [2.235, 6.39, 3.563], [8.087, 11.604, 4.198], [10.742, 7.129, 10.183], [12.238, 7.823, 4.053], [5.044, 6.861, 1.118], [0.135, 2.291, 9.002], [8.413, 1.04, 10.412]], "Se": [[6.359, 12.691, 11.104], [12.588, 8.241, 0.61], [4.885, 4.577, 6.445], [8.158, 5.303, 11.764], [2.941, 9.266, 10.188], [12.442, 8.805, 9.939], [5.79, 1.111, 1.479], [8.721, 7.891, 9.223], [5.684, 7.789, 3.199], [13.035, 1.386, 1.601], [8.935, 5.622, 2.451], [9.931, 12.172, 9.55], [1.37, 12.981, 8.878], [2.649, 6.656, 0.978], [1.956, 6.756, 7.541], [5.052, 8.422, 6.933], [7.518, 2.567, 4.869], [11.675, 4.822, 13.041], [13.072, 11.611, 12.134], [3.854, 1.239, 6.641], [4.723, 10.889, 0.621], [4.714, 6.041, 9.804], [0.313, 1.461, 5.317], [2.268, 3.47, 9.565], [6.033, 8.173, 12.509], [2.762, 0.495, 12.341], [6.943, 1.949, 8.614], [9.708, 10.11, 12.345], [8.752, 9.17, 4.531], [8.508, 5.08, 7.178], [2.892, 3.303, 3.408], [5.57, 11.218, 4.644], [12.927, 5.6, 3.513], [5.581, 4.497, 1.175], [11.575, 5.155, 9.155], [12.463, 1.735, 11.332], [8.892, 2.434, 0.782], [2.746, 12.73, 3.155], [11.683, 7.739, 6.435], [10.415, 1.899, 7.188], [7.869, 12.162, 6.62], [11.566, 11.543, 6.255], [10.856, 11.41, 2.426], [1.326, 8.909, 3.871]], "Si": [[11.999, 9.697, 12.016], [8.303, 2.766, 6.995], [3.917, 12.962, 1.129], [4.238, 6.418, 7.573], [9.955, 12.701, 7.298], [7.843, 4.484, 0.793], [1.419, 1.6, 3.354]]}}, "run_times": ["a learned potential's quench at 0.5 K/ps in LAMMPS, 4 melts to a run, 4 runs (400 atoms): 8,137 to 8,272 s each on 4 vCPUs (AMD EPYC).", "a learned potential's quench of 6 small cells in LAMMPS (80 atoms): 290 s on 4 vCPUs (AMD EPYC).", "r²SCAN-D3 relaxation, 6 runs (78 to 80 atoms): 69 to 456 s each on 16 vCPUs (AMD EPYC, Intel Xeon).", "r²SCAN-D3 single point, 6 runs (78 to 80 atoms): 8 to 24 s each on 16 vCPUs (AMD EPYC, Intel Xeon).", "HSE06 single point, 6 runs (78 to 80 atoms): 25 to 59 s each on 16 vCPUs (AMD EPYC, Intel Xeon)."]}